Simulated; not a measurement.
{"material": "I4₁/a ZrGeO₄(001) on R-3c Cr₂O₃(10-11)", "family": "junctions of semiconductors and insulators", "design": {"substrate": "Cr2O3", "film": "ZrGeO4", "fit": 1}, "method": "One abrupt interface between two stoichiometric slabs in vacuum, at 0 K, with the film strained to the substrate. Indices are on the axes of each space group's standard setting. Each crystal was relaxed beforehand in r²SCAN+rVV10 in VASP. The learned potential PET-MAD ranked its faces and endings, and with D3 chose the arrangement, and but for magnetic metals and some other magnets set the film's thinning and inner displacements and each slab's far face, which DFT holds as they are. r²SCAN+rVV10 in our DFT code (PAW, 480 eV, dipole correction) relaxed up to 6 Å on each side of the interface, and the same atoms of each slab alone, for up to three pairs of endings. The values are those of the pair with the highest work of separation less the cost of its two cuts, which is the potential's less what the bare slabs gain in DFT. Band edges are those of the unstrained bulk crystals in HSE06, plus any spin–orbit shift from r²SCAN in VASP, lined up by the atoms' potentials in each slab's middle, and followed to the interface along any field there.", "check_against_measurements": {"summary": "The valence offsets were compared with published measurements on 103 pairs, whatever face was measured, and the conduction offsets on 40, many of them derived from measured gaps. They were 0.91 and 0.93 eV off (root mean square). Half of the valence offsets were within 0.38 eV, but 19 missed by over 1 eV, and the worst by 3.9 eV. Sorted afterwards, those with a face that is said to be made neutral by a partly filled plane, or with a warning of a field, did no better than predicting no change, and those with a gap of over 6 eV were about 1.2 eV off. The work and the dipole are unchecked. About a fifth of the library was added after this comparison: most of its magnets, ordered alloys and semimetals, every crystal of over 24 atoms, and those with Pr, Nd or a noble gas.", "properties": {"valence offset": {"bar": "missed, with a mean error in a change of 0.92 eV, against a bar of 0.35 and 1.76 for predicting no change", "least_change_taken_as_resolved": "0.95 eV"}, "conduction offset": {"bar": "missed, with a mean error in a change of 0.70 eV, against a bar of 0.35 and 1.42 for predicting no change", "least_change_taken_as_resolved": "0.95 eV"}}}, "known_limit": "Our DFT code often warns that a k-mesh, which is shifted off Γ, lacks the crystal's symmetry. For 107 bulk crystals with that warning, the HSE06 gaps were within 0.1 eV of VASP's. Its effect on the slabs is untested.", "warnings": ["HSE06 can miss a magnet's gap by over 1 eV. It makes those of iron(III)'s and chromium(III)'s oxides too wide, and those of manganese(II)'s compounds too narrow.", "Nothing tests how far the two crystals would react in time, or whether this interface could be grown. Other faces, endings or oxygen contents can give very different values."], "caution": "Some of these results are doubtful; see the notes after them.", "substrate": {"formula": "Cr2O3", "space_group": "R-3c", "lattice_lengths_A": [4.943, 4.943, 13.626], "face": "(10-11)", "cells_in_the_ending": 1, "outer_planes_before_relaxing": "O, Cr at 0.4 Å, O at 0.8 Å, Cr at 1.2 Å", "on_the_relaxed_bare_face": "each element's outermost atom lies at a depth of 0.0 Å for O and 0.6 Å for Cr", "space_group_note": "The group is that without the spins. The cell was relaxed in a magnetic order of lower symmetry.", "hse06_gap_eV": 4.54, "r2scan_rvv10_gap_without_spin_orbit_coupling_eV": 2.59, "spin_orbit_coupling_included": false, "bare_ionisation_energy_eV": 7.27, "bare_electron_affinity_eV": 2.72}, "film": {"formula": "ZrGeO4", "space_group": "I4_1/a", "lattice_lengths_A": [4.869, 4.869, 10.553], "face": "(001)", "cells_in_the_ending": 1, "outer_planes_before_relaxing": "O₂, ZrGe at 0.9 Å, O₂ at 1.7 Å, O₂ at 2.6 Å", "on_the_relaxed_bare_face": "each element's outermost atom lies at a depth of 0.0 Å for O, 0.7 Å for Ge and 1.0 Å for Zr", "note": "The lattice lengths are the unstrained crystal's, and the bare levels the strained film's.", "hse06_gap_eV": 5.82, "r2scan_rvv10_gap_without_spin_orbit_coupling_eV": 4.63, "spin_orbit_coupling_included": true, "bare_ionisation_energy_eV": 8.81, "bare_electron_affinity_eV": 2.99}, "fit": "2 cells of ZrGeO₄(001) on 2 of Cr₂O₃(10-11), with [100] along [1-210], in 47.1 Å² and 174 atoms; the film is strained by +1.5% and −2.2% in the plane and +0.5% along its normal", "values": {"valence_offset_eV": -1.55, "conduction_offset_eV": -0.28, "work_of_separation_J_per_m2": 1.81, "shortest_distance_across_A": 1.92, "interface_dipole_eV": -0.01, "alignment": "staggered (type II), with the lower conduction edge in ZrGeO₄ and the higher valence edge in Cr₂O₃"}, "standard_errors": {}, "definitions": {"valence_offset_eV": "The film's valence edge less the substrate's.", "conduction_offset_eV": "The film's conduction edge less the substrate's.", "work_of_separation_J_per_m2": "The energy to part the interface into two relaxed slabs, with the film still strained.", "shortest_distance_across_A": "The shortest distance between an atom of the substrate and one of the film.", "interface_dipole_eV": "How far joining raises the film's levels against the substrate's, from where a common vacuum level puts them."}, "search": ["the learned potential PET-MAD, with D3's dispersion, relaxed 32 placings, and has a work of separation of 1.42 J/m² for this one", "Cr₂O₃ ends, before relaxing and in one cell of its face, in O, Cr at 0.4 Å, O at 0.8 Å, Cr at 1.2 Å", "ZrGeO₄ ends, before relaxing and in one cell of its face, in O₂, ZrGe at 0.9 Å, O₂ at 1.7 Å, O₂ at 2.6 Å", "the potential has no spin, and was given Ga in place of Cr"], "other_endings": [], "bonding": "shortest distance across 1.92 Å (O–Cr, the film's atom first); contacts within 1.17 times their covalent radii and 0.7 Å of both atoms' shortest: O–Cr 10.6 per nm² at 1.92–2.35 Å, Ge–O 2.1 per nm² at 1.96 Å, Zr–O 4.2 per nm² at 2.06–2.37 Å", "magnetism": ["bulk Cr₂O₃ is antiferromagnetic, with 2.8 µB on Cr, which came lowest from 10 collinear starts in VASP's r²SCAN before it was relaxed, by 23 meV for each magnetic atom; longer and non-collinear orders weren't tried, and the real crystal's may differ", "in our DFT code's spheres, which differ from VASP's, its magnetic atoms nearest the interface have 2.2 µB on Cr, against 2.1 µB on Cr at the bare face; inside the slab they have 2.3 to 2.4 µB on Cr", "Cr₂O₃'s cells are counted as magnetic ones, and its slab's moments needn't cancel", "with spins started as in the bulk, the joined cell has 0.0 µB, and its parts 0.0"], "moments_of_the_structures_atoms_bohr_magnetons": [-0.01, -2.02, -0.01, 2.01, -0.01, 0.02, -2.31, -0.01, 2.21, 0.0, -0.0, -2.28, 0.01, 2.37, -0.0, 0.01, -2.3, -0.0, 2.34, -0.0, 0.0, -2.34, -0.0, 2.34, -0.0, -0.0, -2.34, 0.0, 2.34, 0.0, -0.0, -2.34, 0.0, 2.31, -0.01, -0.01, -2.21, 0.01, 2.26, 0.02, -0.01, -2.24, -0.01, 2.24, -0.02, -0.01, -2.02, -0.01, 2.01, -0.01, 0.02, -2.31, -0.01, 2.21, 0.0, -0.0, -2.28, 0.01, 2.37, -0.0, 0.01, -2.3, -0.0, 2.34, -0.0, 0.0, -2.34, -0.0, 2.34, -0.0, 0.0, -2.35, -0.0, 2.34, -0.0, -0.0, -2.33, -0.0, 2.36, 0.01, -0.0, -2.34, 0.01, 2.27, -0.01, 0.01, -2.2, 0.05, 2.22, 0.02, -0.0, -0.0, 0.0, 0.0, -0.0, 0.0, 0.0, -0.0, -0.0, -0.0, 0.0, -0.0, 0.0, 0.0, 0.0, -0.0, 0.0, 0.0, -0.0, -0.0, 0.0, -0.0, -0.0, -0.0, 0.0, 0.0, 0.0, 0.0, -0.0, -0.0, 0.0, 0.0, 0.0, 0.0, -0.0, -0.0, -0.0, 0.0, -0.0, 0.0, 0.01, -0.0, -0.0, -0.0, 0.0, -0.0, 0.0, -0.0, 0.0, 0.0, -0.0, -0.0, -0.0, -0.0, -0.0, -0.0, -0.0, 0.0, 0.0, 0.0, -0.0, 0.0, 0.0, 0.0, 0.0, 0.0, 0.0, 0.0, 0.0, 0.0, 0.0, 0.0, 0.0, 0.0, 0.0, 0.0, 0.0, 0.0, 0.0, 0.0, 0.0, 0.0, 0.01, 0.01], "structure": {"cell_A": [[4.943, 0.0, 0.0], [0.0, 9.521, 0.0], [0.0, 0.0, 50.4]], "symbols": "O Cr O Cr O O Cr O Cr O O Cr O Cr O O Cr O Cr O O Cr O Cr O O Cr O Cr O O Cr O Cr O O Cr O Cr O O Cr O Cr O O Cr O Cr O O Cr O Cr O O Cr O Cr O O Cr O Cr O O Cr O Cr O O Cr O Cr O O Cr O Cr O O Cr O Cr O O Cr O Cr O O O Zr Ge O O O O Zr Ge O O O O Zr Ge O O O O Zr Ge O O O O Zr Ge O O O O Zr Ge O O O O Zr Ge O O O O Zr Ge O O O O Zr Ge O O O O Zr Ge O O O O Zr Ge O O O O Zr Ge O O O O Zr Ge O O O O Zr Ge O O", "substrate_atoms": 90, "positions_from_the_learned_potential_A": [[3.52, 0.03, 6.67], [2.54, 4.16, 7.43], [3.76, 2.78, 7.54], [2.78, 1.17, 7.87], [0.96, 0.92, 8.17], [1.69, 3.4, 8.99], [0.04, 2.53, 9.09], [3.55, 1.16, 9.65], [2.45, 4.56, 10.24], [4.21, 3.83, 10.42], [0.76, 1.56, 10.89], [2.46, 0.81, 11.24], [1.49, 4.18, 11.78], [0.0, 2.9, 12.11], [3.23, 2.03, 12.5], [4.18, 4.56, 12.97], [2.47, 3.68, 13.36], [0.95, 2.42, 13.76], [2.47, 1.16, 14.15], [4.18, 0.29, 14.54], [3.23, 2.82, 15.01], [0.0, 1.95, 15.4], [1.52, 0.68, 15.8], [2.47, 4.18, 16.2], [0.76, 3.31, 16.58], [4.18, 1.08, 17.05], [2.47, 0.21, 17.44], [3.42, 3.71, 17.84], [0.0, 2.44, 18.24], [1.71, 1.57, 18.63], [0.76, 4.1, 19.1], [2.49, 3.36, 19.51], [3.95, 2.01, 19.85], [2.42, 0.66, 20.27], [3.26, 4.63, 20.76], [1.64, 2.43, 21.12], [4.88, 1.61, 21.45], [3.43, 0.22, 21.82], [2.38, 3.62, 22.49], [3.92, 2.66, 22.74], [0.75, 0.65, 23.15], [0.32, 5.04, 23.73], [1.1, 3.38, 23.93], [4.76, 1.9, 24.24], [3.07, 0.94, 24.84], [1.05, 4.79, 6.67], [0.07, 8.92, 7.43], [1.29, 7.54, 7.54], [0.31, 5.93, 7.87], [3.43, 5.68, 8.17], [4.16, 8.17, 8.99], [2.51, 7.29, 9.09], [1.07, 5.92, 9.65], [4.93, 9.32, 10.24], [1.74, 8.59, 10.42], [3.23, 6.32, 10.89], [4.94, 5.57, 11.24], [3.96, 8.94, 11.78], [2.47, 7.66, 12.11], [0.76, 6.79, 12.5], [1.71, 9.32, 12.97], [0.0, 8.44, 13.36], [3.42, 7.18, 13.76], [0.0, 5.92, 14.15], [1.71, 5.05, 14.54], [0.76, 7.58, 15.01], [2.47, 6.71, 15.4], [3.99, 5.44, 15.8], [-0.0, 8.94, 16.2], [3.23, 8.07, 16.58], [1.71, 5.84, 17.05], [0.0, 4.97, 17.44], [0.95, 8.47, 17.84], [2.47, 7.2, 18.24], [4.18, 6.33, 18.63], [3.23, 8.86, 19.1], [4.94, 8.08, 19.46], [1.51, 6.75, 19.87], [0.01, 5.4, 20.33], [0.74, 9.37, 20.67], [4.22, 7.12, 21.15], [2.49, 6.43, 21.5], [1.1, 5.15, 21.99], [0.04, 8.44, 22.36], [1.76, 7.69, 22.78], [3.47, 5.35, 23.41], [2.51, 9.42, 23.44], [4.04, 8.17, 23.94], [2.93, 6.84, 24.53], [1.32, 6.02, 25.01], [2.25, 1.35, 43.73], [4.38, 3.69, 43.73], [0.84, 2.52, 42.77], [3.31, 4.9, 42.99], [2.06, 4.02, 42.05], [4.56, 1.02, 42.05], [4.65, 3.35, 41.02], [1.97, 1.69, 41.02], [0.84, 0.14, 40.18], [3.31, 2.52, 40.22], [4.16, 1.24, 39.34], [2.46, 3.8, 39.33], [4.93, 3.79, 38.41], [1.69, 1.25, 38.41], [3.32, 4.9, 37.55], [0.84, 2.52, 37.52], [4.47, 1.7, 36.66], [2.16, 3.34, 36.67], [2.16, 0.96, 35.76], [4.47, 4.08, 35.76], [3.31, 2.52, 34.88], [0.84, 4.9, 34.9], [1.69, 3.63, 34.01], [4.94, 1.41, 34.01], [2.46, 1.41, 33.11], [4.16, 3.63, 33.11], [0.84, 2.52, 32.24], [3.31, 4.9, 32.22], [2.0, 4.08, 31.36], [4.63, 0.96, 31.36], [4.64, 3.33, 30.45], [2.02, 1.65, 30.46], [0.9, 0.12, 29.52], [3.36, 2.44, 29.63], [4.26, 1.24, 28.68], [2.43, 3.74, 28.84], [0.03, 3.82, 27.79], [1.85, 1.25, 27.83], [3.23, 4.89, 27.19], [1.08, 2.62, 27.03], [4.93, 1.69, 26.06], [2.4, 3.4, 26.21], [2.25, 6.11, 43.73], [4.38, 8.45, 43.73], [0.84, 7.28, 42.77], [3.31, 0.14, 42.99], [2.06, 8.78, 42.05], [4.56, 5.78, 42.05], [4.65, 8.11, 41.02], [1.97, 6.45, 41.02], [0.84, 4.9, 40.18], [3.31, 7.28, 40.22], [4.16, 6.0, 39.34], [2.46, 8.56, 39.33], [4.93, 8.55, 38.41], [1.69, 6.01, 38.41], [3.32, 0.14, 37.55], [0.84, 7.28, 37.52], [4.47, 6.46, 36.66], [2.16, 8.1, 36.67], [2.16, 5.72, 35.76], [4.47, 8.84, 35.76], [3.31, 7.28, 34.88], [0.84, 0.14, 34.9], [1.69, 8.39, 34.01], [4.94, 6.17, 34.01], [2.46, 6.17, 33.11], [4.16, 8.39, 33.11], [0.84, 7.28, 32.24], [3.31, 0.14, 32.22], [2.0, 8.84, 31.36], [4.63, 5.72, 31.36], [4.65, 8.12, 30.38], [1.98, 6.48, 30.45], [0.81, 4.93, 29.61], [3.28, 7.33, 29.6], [4.09, 5.99, 28.82], [2.47, 8.56, 28.66], [4.88, 8.48, 27.39], [1.57, 6.04, 27.72], [3.35, 0.19, 26.78], [0.78, 7.13, 26.49], [4.09, 6.29, 26.04], [2.12, 8.21, 25.88]], "relaxed_positions_A": [[3.52, 0.03, 6.67], [2.54, 4.16, 7.43], [3.76, 2.78, 7.54], [2.78, 1.17, 7.87], [0.96, 0.92, 8.17], [1.69, 3.4, 8.99], [0.04, 2.53, 9.09], [3.55, 1.16, 9.65], [2.45, 4.56, 10.24], [4.21, 3.83, 10.42], [0.76, 1.56, 10.89], [2.46, 0.81, 11.24], [1.49, 4.18, 11.78], [0.0, 2.9, 12.11], [3.23, 2.03, 12.5], [4.18, 4.56, 12.97], [2.47, 3.68, 13.36], [0.95, 2.42, 13.76], [2.47, 1.16, 14.15], [4.18, 0.29, 14.54], [3.23, 2.82, 15.01], [0.0, 1.95, 15.4], [1.52, 0.68, 15.8], [2.47, 4.18, 16.2], [0.76, 3.31, 16.58], [4.18, 1.08, 17.05], [2.47, 0.21, 17.44], [3.42, 3.71, 17.84], [0.0, 2.44, 18.24], [1.71, 1.57, 18.63], [0.76, 4.1, 19.1], [2.46, 3.23, 19.49], [3.97, 1.96, 19.86], [2.46, 0.71, 20.27], [3.22, 4.58, 20.7], [1.64, 2.39, 21.12], [4.88, 1.47, 21.49], [3.4, 0.14, 21.89], [2.36, 3.71, 22.38], [3.9, 2.66, 22.58], [0.76, 0.67, 23.16], [0.3, 5.12, 23.83], [1.04, 3.41, 23.91], [4.66, 1.96, 24.15], [3.1, 0.97, 24.78], [1.05, 4.79, 6.67], [0.07, 8.92, 7.43], [1.29, 7.54, 7.54], [0.31, 5.93, 7.87], [3.43, 5.68, 8.17], [4.16, 8.17, 8.99], [2.51, 7.29, 9.09], [1.07, 5.92, 9.65], [4.93, 9.32, 10.24], [1.74, 8.59, 10.42], [3.23, 6.32, 10.89], [4.94, 5.57, 11.24], [3.96, 8.94, 11.78], [2.47, 7.66, 12.11], [0.76, 6.79, 12.5], [1.71, 9.32, 12.97], [0.0, 8.44, 13.36], [3.42, 7.18, 13.76], [0.0, 5.92, 14.15], [1.71, 5.05, 14.54], [0.76, 7.58, 15.01], [2.47, 6.71, 15.4], [3.99, 5.44, 15.8], [0.0, 8.94, 16.2], [3.23, 8.07, 16.58], [1.71, 5.84, 17.05], [0.0, 4.97, 17.44], [0.95, 8.47, 17.84], [2.47, 7.2, 18.24], [4.18, 6.33, 18.63], [3.23, 8.86, 19.1], [4.95, 7.98, 19.48], [1.53, 6.72, 19.9], [-0.01, 5.47, 20.3], [0.77, 9.35, 20.63], [4.21, 7.12, 21.15], [2.51, 6.24, 21.54], [0.96, 5.09, 22.01], [0.05, 8.51, 22.3], [1.74, 7.54, 22.83], [3.41, 5.36, 23.18], [2.49, 9.25, 23.55], [4.12, 8.17, 23.93], [2.9, 6.83, 24.35], [1.66, 5.7, 25.24], [2.26, 1.37, 43.6], [4.39, 3.71, 43.6], [0.85, 2.54, 42.64], [3.33, 4.92, 42.85], [2.08, 4.04, 41.91], [4.58, 1.03, 41.91], [4.66, 3.37, 40.88], [1.99, 1.7, 40.88], [0.85, 0.16, 40.04], [3.32, 2.54, 40.08], [4.17, 1.26, 39.2], [2.48, 3.82, 39.2], [4.95, 3.8, 38.27], [1.71, 1.27, 38.27], [3.33, 4.92, 37.41], [0.86, 2.54, 37.38], [4.48, 1.72, 36.53], [2.17, 3.36, 36.53], [2.17, 0.97, 35.62], [4.48, 4.1, 35.62], [3.33, 2.54, 34.74], [0.86, 4.92, 34.76], [1.7, 3.65, 33.88], [4.95, 1.42, 33.88], [2.48, 1.42, 32.97], [4.18, 3.65, 32.97], [0.86, 2.54, 32.11], [3.33, 4.92, 32.08], [2.01, 4.1, 31.23], [4.64, 0.97, 31.23], [4.65, 3.35, 30.29], [2.05, 1.68, 30.36], [0.93, 0.15, 29.43], [3.35, 2.48, 29.46], [4.28, 1.26, 28.56], [2.43, 3.77, 28.67], [0.05, 3.87, 27.57], [1.86, 1.25, 27.78], [3.14, 4.92, 26.92], [1.1, 2.6, 26.93], [5.01, 1.57, 25.99], [2.52, 3.24, 26.13], [2.26, 6.13, 43.6], [4.39, 8.47, 43.6], [0.85, 7.3, 42.64], [3.33, 0.16, 42.85], [2.08, 8.8, 41.91], [4.58, 5.8, 41.91], [4.66, 8.13, 40.88], [1.99, 6.46, 40.88], [0.85, 4.92, 40.04], [3.32, 7.3, 40.08], [4.17, 6.02, 39.2], [2.48, 8.58, 39.2], [4.95, 8.56, 38.27], [1.71, 6.03, 38.27], [3.33, 0.16, 37.41], [0.86, 7.3, 37.38], [4.48, 6.48, 36.53], [2.17, 8.12, 36.53], [2.17, 5.73, 35.62], [4.48, 8.86, 35.62], [3.33, 7.3, 34.74], [0.86, 0.16, 34.76], [1.7, 8.41, 33.88], [4.95, 6.18, 33.88], [2.48, 6.18, 32.97], [4.18, 8.41, 32.97], [0.86, 7.3, 32.11], [3.33, 0.16, 32.08], [2.01, 8.86, 31.23], [4.64, 5.74, 31.23], [4.66, 8.12, 30.23], [2.01, 6.48, 30.34], [0.81, 4.96, 29.45], [3.29, 7.31, 29.43], [4.08, 5.98, 28.59], [2.48, 8.57, 28.53], [4.84, 8.38, 27.19], [1.61, 6.13, 27.7], [3.43, 0.24, 26.68], [0.83, 7.08, 26.37], [4.29, 6.12, 25.64], [2.1, 8.2, 25.62]], "largest_force_eV_per_A": 0.07}, "notes_on_the_results": {"warnings": ["Alone, the slab of Cr₂O₃ has states deep in its gap, as a face that isn't fully reconstructed does. Its bare levels, the dipole and the work may therefore be far from a real surface's, and so may the line-up where the crystals hardly bond."]}, "run_times": ["structure search with the learned potential PET-MAD and D3 (174 atoms): 440 s on 16 vCPUs (AMD EPYC).", "r²SCAN+rVV10 potentials and edges of a bulk crystal in our DFT code, 2 runs (10 to 12 atoms): 6 to 21 s each on 16 vCPUs (AMD EPYC).", "HSE06 band edges of a bulk crystal in our DFT code, 2 runs (10 to 12 atoms): 14 to 43 s each on 16 vCPUs (AMD EPYC, Intel Xeon).", "r²SCAN+rVV10 relaxation of a slab in our DFT code, 3 runs (84 to 174 atoms): 116 to 3,942 s each on 16 vCPUs (Intel Xeon).", "r²SCAN+rVV10 single point of a slab in our DFT code, 3 runs (84 to 174 atoms): 67 to 348 s each on 16 vCPUs (Intel Xeon)."]}